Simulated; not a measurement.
{"series": "Local modes of Li_i(+1) across hosts", "what_changes": "the host", "about": "These values are gathered from the members' own records, and the series may have further members that aren't given here. A pair of members is compared in the methods that have both. The methods disagree on it if two put it in opposite orders, each by more than any stated margin, and it's otherwise too close to tell if one is within that margin. Signs are counted likewise. A percentage is null where the mean size is within the margin. Agreement between methods doesn't show that they're right.", "quantities": [{"quantity": "the harmonic wavenumber of the highest local vibrational mode of the defect's light atoms and their neighbours, in cm⁻¹", "methods_and_checks": ["Plane-wave PAW DFT in VASP, by finite displacements, in cells of 64 to 224 sites. Each method relaxes the defect itself, on one fixed lattice. A mode counts as local only outside the host's phonon bands, so a defect with none may still vibrate faster than one whose mode lies in a gap between them. Another method's value is for the mode that is highest in r²SCAN, though it may not be that method's own highest. It's r²SCAN's value times their ratio, which may be from a smaller cell or fewer k-points. A small v is a vacancy. For modes of heavier atoms, r²SCAN passed a check against 45 measured lines in semiconductors, with none in an oxide. It found no mode for one. Its harmonic values of the rest were 2.0% off on average and 9% at worst, and its changes between defects in one host were 8% off, with the right sign in 269 of the 270 that were over 3%. HSE06 was about 2% off, and PBEsol and RPBE 3 to 4% too low."], "members": [{"member": "germanium", "note": "In r²SCAN it lies 26% above the host's phonon bands. The light atom with the largest share is Li (80%), which is nearest to Ge at 2.53 Å and Ge at 2.53 Å.", "r²SCAN": 374.0, "HSE06": 363.0, "PBEsol": 353.0, "RPBE": 362.0}, {"member": "monoclinic HfO₂", "note": "In r²SCAN no such mode was found."}, {"member": "silicon", "note": "In r²SCAN no such mode was found."}, {"member": "wurtzite GaN", "note": "In r²SCAN it lies in the gap between the host's phonon bands, from 342 to 538 cm⁻¹. The light atom with the largest share is Li (37%), which is nearest to N at 1.95 Å and N at 1.95 Å.", "r²SCAN": 519.0, "HSE06": 515.0, "PBEsol": 504.0, "RPBE": 513.0}, {"member": "wurtzite ZnO", "note": "In r²SCAN no such mode was found."}, {"member": "zinc-blende GaAs", "note": "In r²SCAN it lies 32% above the host's phonon bands. The light atom with the largest share is Li (86%), which is nearest to As at 2.50 Å and As at 2.50 Å.", "r²SCAN": 377.0, "HSE06": 381.0, "PBEsol": 382.0, "RPBE": 390.0}, {"member": "α-quartz SiO₂", "note": "In r²SCAN it lies in the gap between the host's phonon bands, from 861 to 1062 cm⁻¹. It's mostly a motion of the atoms about the light ones.", "r²SCAN": 987.0, "HSE06": 999.0, "PBEsol": 964.0, "RPBE": 944.0}, {"member": "β-Ga₂O₃", "note": "In r²SCAN it lies 8% above the host's phonon bands. The light atom with the largest share is Li (77%), which is nearest to O at 1.74 Å and O at 1.83 Å.", "r²SCAN": 870.0, "HSE06": 859.0, "PBEsol": 843.0, "RPBE": 880.0}], "agreement": {"margin": 10.0, "all methods": {"on_each_member's_sign": {"agree": 5, "disagree": 0}, "on_each_pair's_order": {"agree": 9, "disagree": 0, "too_close_to_tell": 1}}, "HSE06 against r²SCAN": {"on_each_member's_sign": {"agree": 5, "disagree": 0}, "on_each_pair's_order": {"agree": 9, "disagree": 0, "too_close_to_tell": 1}, "mean_difference": -2.0, "mean_absolute_difference_as_percent_of_the_mean_size": 1.3, "mean_absolute_difference_in_changes_between_members_as_percent_of_their_mean_size": 3.5}, "PBEsol against r²SCAN": {"on_each_member's_sign": {"agree": 5, "disagree": 0}, "on_each_pair's_order": {"agree": 9, "disagree": 0, "too_close_to_tell": 1}, "mean_difference": -16.2, "mean_absolute_difference_as_percent_of_the_mean_size": 2.9, "mean_absolute_difference_in_changes_between_members_as_percent_of_their_mean_size": 4.2}, "RPBE against r²SCAN": {"on_each_member's_sign": {"agree": 5, "disagree": 0}, "on_each_pair's_order": {"agree": 9, "disagree": 0, "too_close_to_tell": 1}, "mean_difference": -7.6, "mean_absolute_difference_as_percent_of_the_mean_size": 2.7, "mean_absolute_difference_in_changes_between_members_as_percent_of_their_mean_size": 7.8}}}]}